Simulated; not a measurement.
{"series": "Mo clusters on bare CoSi₂(111), ending in a Si–Co–Si trilayer", "what_changes": "the number of atoms", "about": "These values are gathered from the members' own records, and the series may have further members that aren't given here. A pair of members is compared in the methods that have both. The methods disagree on it if two put it in opposite orders, each by more than any stated margin, and it's otherwise too close to tell if one is within that margin. Signs are counted likewise. A percentage is null where the mean size is within the margin. Agreement between methods doesn't show that they're right.", "quantities": [{"quantity": "binding of the last atom, against a lone adatom, in eV", "methods_and_checks": ["Slab DFT in our DFT code, on the lowest flat and heaped clusters that a search with learned potentials and DFT found. Each semilocal method relaxed those, and any hybrid's or VASP's values are single points. A positive binding is a gain. One that breaks or much stretches a bond of the slab counts as reacted, and is used only where no other was found, or where most clusters react. A cluster is heaped if an atom sits on top of others, or stands over 1.2 Å above one and clearly further from the slab, so an upright one counts. Any other is called flat, and can be tilted, puckered or even three-dimensional. Either may be a saddle. This method missed our own marks against measurements. In r²SCAN+rVV10, dimers' binding on metals had a median error of 47% (0.09 eV; always guessing the measured median gives 34%), too strong in 6 of 14, with the right sign in 10 of 11 changes over 0.1 eV. Lone atoms' binding, nearly all on metals, had a median error of 26% (0.53 eV; always guessing the measured median gives 15%), too strong in 21 of 26, with the right sign in 48 of 62 changes over 0.1 eV. Whether the flat cluster of six is the lower gave the observed wetting in 50 of 59 pairs, and wrongly said 'wets' in 9 and 'does not wet' in 0, while guessing that metals alone are wetted gets 50. No nitride, silica or passivated face was among these. The search can miss a form's lowest cluster, and the slab, its mesh or a sheet's cell can be too small. A search of twice the effort from another seed, on 25 random pairs whose surface mostly stays intact, ended over 0.1 eV lower for 8 of 129 structures and as much higher for 1 (by at most 1.2 eV, or 11% of that one's binding against free atoms). It found 6 forms that the first hadn't, and missed 3. With a denser mesh (and a metal one layer thicker) or a wider sheet, the binding per atom of 12 clusters of four against free atoms moved by at most 0.09 eV (2%). Heaped less flat moved by at most 0.11 eV (10% of its mean size), but for one case whose new search missed the lowest heap, by 2.0 eV."], "members": [{"member": "2 atoms", "note": "Its flat form's atoms differ in height by 0.8 Å, so that form isn't a level layer.", "r²SCAN+rVV10": -2.2, "RPBE": -1.73}, {"member": "5 atoms", "note": "Its flat form's atoms differ in height by 0.9 Å, so that form isn't a level layer. A reacted structure lies 0.4 eV lower in r²SCAN+rVV10. Its own record lists doubts.", "r²SCAN+rVV10": -1.64, "RPBE": -1.01}, {"member": "6 atoms", "note": "Its flat form's atoms differ in height by 1.1 Å, so that form isn't a level layer. Its own record lists doubts.", "r²SCAN+rVV10": -0.89, "RPBE": -0.56}], "agreement": {"margin": 0.05, "RPBE against r²SCAN+rVV10": {"on_each_member's_sign": {"agree": 3, "disagree": 0}, "on_each_pair's_order": {"agree": 3, "disagree": 0}, "mean_difference": 0.477, "mean_absolute_difference_as_percent_of_the_mean_size": 30.2, "mean_absolute_difference_in_changes_between_members_as_percent_of_their_mean_size": 22.9}}}, {"quantity": "energy per atom over the bulk metal, in eV", "methods_and_checks": ["Slab DFT in our DFT code, on the lowest flat and heaped clusters that a search with learned potentials and DFT found. Each semilocal method relaxed those, and any hybrid's or VASP's values are single points. A positive binding is a gain. One that breaks or much stretches a bond of the slab counts as reacted, and is used only where no other was found, or where most clusters react. A cluster is heaped if an atom sits on top of others, or stands over 1.2 Å above one and clearly further from the slab, so an upright one counts. Any other is called flat, and can be tilted, puckered or even three-dimensional. Either may be a saddle. This method missed our own marks against measurements. In r²SCAN+rVV10, dimers' binding on metals had a median error of 47% (0.09 eV; always guessing the measured median gives 34%), too strong in 6 of 14, with the right sign in 10 of 11 changes over 0.1 eV. Lone atoms' binding, nearly all on metals, had a median error of 26% (0.53 eV; always guessing the measured median gives 15%), too strong in 21 of 26, with the right sign in 48 of 62 changes over 0.1 eV. Whether the flat cluster of six is the lower gave the observed wetting in 50 of 59 pairs, and wrongly said 'wets' in 9 and 'does not wet' in 0, while guessing that metals alone are wetted gets 50. No nitride, silica or passivated face was among these. The search can miss a form's lowest cluster, and the slab, its mesh or a sheet's cell can be too small. A search of twice the effort from another seed, on 25 random pairs whose surface mostly stays intact, ended over 0.1 eV lower for 8 of 129 structures and as much higher for 1 (by at most 1.2 eV, or 11% of that one's binding against free atoms). It found 6 forms that the first hadn't, and missed 3. With a denser mesh (and a metal one layer thicker) or a wider sheet, the binding per atom of 12 clusters of four against free atoms moved by at most 0.09 eV (2%). Heaped less flat moved by at most 0.11 eV (10% of its mean size), but for one case whose new search missed the lowest heap, by 2.0 eV."], "members": [{"member": "2 atoms", "note": "Its flat form's atoms differ in height by 0.8 Å, so that form isn't a level layer.", "r²SCAN+rVV10": 1.08, "RPBE": 1.03}, {"member": "4 atoms", "note": "Its flat form's atoms differ in height by 1.0 Å, so that form isn't a level layer. Its own record lists doubts.", "r²SCAN+rVV10": 0.75, "RPBE": 0.79}, {"member": "5 atoms", "note": "Its flat form's atoms differ in height by 0.9 Å, so that form isn't a level layer. A reacted structure lies 0.4 eV lower in r²SCAN+rVV10. Its own record lists doubts.", "r²SCAN+rVV10": 0.92, "RPBE": 0.87}, {"member": "6 atoms", "note": "Its flat form's atoms differ in height by 1.1 Å, so that form isn't a level layer. Its own record lists doubts.", "r²SCAN+rVV10": 0.91, "RPBE": 0.84}], "agreement": {"margin": 0.04, "RPBE against r²SCAN+rVV10": {"on_each_member's_sign": {"agree": 4, "disagree": 0}, "on_each_pair's_order": {"agree": 5, "disagree": 0, "too_close_to_tell": 1}, "mean_difference": -0.0325, "mean_absolute_difference_as_percent_of_the_mean_size": 5.7, "mean_absolute_difference_in_changes_between_members_as_percent_of_their_mean_size": 33.0}}}, {"quantity": "heaped less flat, for the whole cluster (positive if flat is lower), in eV", "methods_and_checks": ["Slab DFT in our DFT code, on the lowest flat and heaped clusters that a search with learned potentials and DFT found. Each semilocal method relaxed those, and any hybrid's or VASP's values are single points. A positive binding is a gain. One that breaks or much stretches a bond of the slab counts as reacted, and is used only where no other was found, or where most clusters react. A cluster is heaped if an atom sits on top of others, or stands over 1.2 Å above one and clearly further from the slab, so an upright one counts. Any other is called flat, and can be tilted, puckered or even three-dimensional. Either may be a saddle. This method missed our own marks against measurements. In r²SCAN+rVV10, dimers' binding on metals had a median error of 47% (0.09 eV; always guessing the measured median gives 34%), too strong in 6 of 14, with the right sign in 10 of 11 changes over 0.1 eV. Lone atoms' binding, nearly all on metals, had a median error of 26% (0.53 eV; always guessing the measured median gives 15%), too strong in 21 of 26, with the right sign in 48 of 62 changes over 0.1 eV. Whether the flat cluster of six is the lower gave the observed wetting in 50 of 59 pairs, and wrongly said 'wets' in 9 and 'does not wet' in 0, while guessing that metals alone are wetted gets 50. No nitride, silica or passivated face was among these. The search can miss a form's lowest cluster, and the slab, its mesh or a sheet's cell can be too small. A search of twice the effort from another seed, on 25 random pairs whose surface mostly stays intact, ended over 0.1 eV lower for 8 of 129 structures and as much higher for 1 (by at most 1.2 eV, or 11% of that one's binding against free atoms). It found 6 forms that the first hadn't, and missed 3. With a denser mesh (and a metal one layer thicker) or a wider sheet, the binding per atom of 12 clusters of four against free atoms moved by at most 0.09 eV (2%). Heaped less flat moved by at most 0.11 eV (10% of its mean size), but for one case whose new search missed the lowest heap, by 2.0 eV."], "members": [{"member": "4 atoms", "note": "Its flat form's atoms differ in height by 1.0 Å, so that form isn't a level layer. Its own record lists doubts.", "r²SCAN+rVV10": 0.61, "RPBE": 0.12}, {"member": "5 atoms", "note": "Its flat form's atoms differ in height by 0.9 Å, so that form isn't a level layer. A reacted structure lies 0.4 eV lower in r²SCAN+rVV10. Its own record lists doubts.", "r²SCAN+rVV10": -0.07}, {"member": "6 atoms", "note": "Its flat form's atoms differ in height by 1.1 Å, so that form isn't a level layer. Its own record lists doubts.", "r²SCAN+rVV10": 0.08, "RPBE": -0.21}], "agreement": {"margin": 0.05, "RPBE against r²SCAN+rVV10": {"on_each_member's_sign": {"agree": 1, "disagree": 1}, "on_each_pair's_order": {"agree": 1, "disagree": 0}, "mean_difference": -0.39, "mean_absolute_difference_as_percent_of_the_mean_size": 113.0, "mean_absolute_difference_in_changes_between_members_as_percent_of_their_mean_size": 37.7}}}]}